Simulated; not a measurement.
{"formula": "Fr2TlYBr6", "space_group": "Fm-3m", "property": "orbital make-up of the electronic states", "method": {"name": "r²SCAN+rVV10, with Löwdin's projections of the states", "program": "our DFT code", "known_error": "In our tests on 61 crystals, our DFT code and VASP agreed within 0.05 eV on a centre and 1 point on a share nine times in ten, but another choice of orbitals often changes a share by 10 to 60% of itself, and typically moves a centre by 0.1 eV, or by 0.3 for an early metal's d and 0.7 for a metal's p."}, "notes": ["Our DFT code projects the states on free atoms' orbitals, made orthogonal by Löwdin's method, and our own script averages over energy, so counts and shares are approximate.", "A shell's centre is the mean energy of the middle 80% of its filled states, over all its element's atoms, and its marks are the means around their 10% and 90% points. Its count includes its share of the bonds, so a formally empty shell has one too.", "Energies are from the valence-band top, and states are counted down to −17 eV. A shell may have gaps between its marks, so its centre is a mean and needn't be a level. Weight in a distant band can pull a mark far out, and the centre too.", "The shares of the highest filled and the lowest empty state are means over any states that are degenerate with them. Those within 0.3 eV can differ, since a flatter band nearby can outweigh that state.", "The rest of the states lies in shells that aren't named, such as most elements' outer s, or in no orbital, as between the atoms. Most metals' empty p shells aren't projected on, so their neighbours' counts and shares take in part of that weight.", "The d shell of Y is wide enough to take in part of the neighbours' states, so its weight in the filled states can be too high.", "These states are calculated without spin–orbit coupling, which would split Br 4p and Tl 6p.", "The remaining notes are on the crystal's structure and ground state.", "Nearly all the compounds of Fr from which the hull is built are copies of like elements' compounds, so a missing competing phase is likelier than usual.", "The gap of a halide in r²SCAN+rVV10 is typically 25 to 35% too narrow, by our tests.", "With spin–orbit coupling a gap in r²SCAN+rVV10 is usually too narrow, so it needn't be nearer the real one than the gap without."], "values": {"filled_shells": {"Tl 6s": {"electrons_per_atom": 1.9, "centre_eV": -3.19, "lower_mark_eV": -4.9, "upper_mark_eV": -0.2}, "Tl 6p": {"electrons_per_atom": 0.9, "centre_eV": null, "lower_mark_eV": null, "upper_mark_eV": -1.8}, "Y 4d": {"electrons_per_atom": 1.7, "centre_eV": null, "lower_mark_eV": null, "upper_mark_eV": -1.6}, "Br 4p": {"electrons_per_atom": 5.5, "centre_eV": -1.75, "lower_mark_eV": -2.9, "upper_mark_eV": -1.0}}, "shares_within_0.3_eV_of_the_valence_band_top_percent": {"Br 4p": 58, "Tl 6s": 35, "Y 4d": 3, "the rest": 4}, "shares_within_0.3_eV_of_the_conduction_band_bottom_percent": {"Y 4d": 66, "Tl 6p": 13, "Br 4p": 6, "the rest": 15}, "shares_of_the_highest_filled_state_percent": {"Br 4p": 61, "Tl 6s": 36, "the rest": 3}, "shares_of_the_lowest_empty_state_percent": {"Y 4d": 52, "Tl 6p": 26, "Br 4p": 2, "the rest": 20}}, "structure": {"cell": {"a": 11.778}, "sites": [["Fr", "8c", 0.25, 0.25, 0.25], ["Tl", "4a", 0, 0, 0], ["Y", "4b", 0.5, 0.5, 0.5], ["Br", "24e", 0.265, 0, 0]], "relaxed_in": "r²SCAN+rVV10", "starting_structure": "a guess, made by putting other elements into another crystal's structure, with its cell estimated from like compounds, by learned potentials and a fit to DFT's volumes"}, "ground_state": {"method": "r²SCAN+rVV10", "program": "our DFT code", "energy_above_hull_meV_per_atom": 27, "magnetic_order": "none"}, "notes_on_the_results": {"notes": ["Part of Tl 6p lies far down, among the s bands, which pull its lower mark down to −14.0 eV, and can pull its centre too, which comes out at −5.11 eV, so neither is given as a value.", "Part of Y 4d lies far down, among the s bands, which pull its lower mark down to −13.5 eV, and can pull its centre too, which comes out at −3.42 eV, so neither is given as a value."]}, "run_times": {"this_property": ["Our DFT code, r²SCAN+rVV10 single point with density of states (10 atoms, 4×4×4 k-mesh, 8×8×8 k-mesh for the density of states): 29 s on 16 vCPUs (Intel Xeon)."]}}